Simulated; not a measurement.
{"series": "On bare rutile GeO₂(110), MCl₄ converts the oxide: one Ge atom leaves with Cl ligands, and the rest of the reagent stays", "what_changes": "the central atom M", "about": "These values are gathered from the members' own records, and the series may have further members that aren't given here. A pair of members is compared in the methods that have both. The methods disagree on it if two put it in opposite orders, each by more than any stated margin, and it's otherwise too close to tell if one is within that margin. Signs are counted likewise. A percentage is null where the mean size is within the margin. Agreement between methods doesn't show that they're right.", "quantities": [{"quantity": "the energy of the conversion, in eV", "methods_and_checks": ["A model of a step in thermal atomic layer etching. Materials and reagents are varied systematically, so this pair needn't be a known or workable etch. Each value is the energy of its equation's right side less the left, so a large positive one is a very unfavourable step. What isn't in square brackets is a gas. Each gas is the one written molecule, though some would condense or form dimers, as those of Al and Ga do strongly. A conversion counts from the free reagent and the bare surface, so it includes the binding of all that stays. The merely adsorbed reagent may lie far lower, so a negative value doesn't show that the oxide is etched. Plane-wave PAW DFT, with no zero-point terms. Learned potentials proposed the structures, r²SCAN+rVV10 converged them, and any other method is a single point on those. RPBE has no dispersion term, so can put a state that dispersion binds, as it does a large adsorbed molecule, far too high. This sort of step hasn't been checked against measurements on surfaces. With two or more ligands on the atom, one search alone can miss a far lower form. "], "members": [{"member": "Si", "note": "[surface] + SiCl₄ → [converted surface] + GeCl₄. Its own record lists a doubt.", "r²SCAN+rVV10": -1.09, "HSE06-D3(BJ)": -1.12, "rev-vdW-DF2": -1.29, "RPBE": -1.31, "ωB97M-V": -1.15}, {"member": "Ti", "note": "[surface] + TiCl₄ → [converted surface] + GeCl₄. Its own record lists a doubt.", "r²SCAN+rVV10": -0.57, "HSE06-D3(BJ)": -0.84, "rev-vdW-DF2": -0.51, "RPBE": -0.5, "ωB97M-V": -0.75}], "agreement": {"margin": 0.03, "all methods but RPBE": {"on_each_member's_sign": {"agree": 2, "disagree": 0}, "on_each_pair's_order": {"agree": 1, "disagree": 0}}, "all methods": {"on_each_member's_sign": {"agree": 2, "disagree": 0}, "on_each_pair's_order": {"agree": 1, "disagree": 0}}, "HSE06-D3(BJ) against r²SCAN+rVV10": {"on_each_member's_sign": {"agree": 2, "disagree": 0}, "on_each_pair's_order": {"agree": 1, "disagree": 0}, "mean_difference": -0.15, "mean_absolute_difference_as_percent_of_the_mean_size": 18.1, "mean_absolute_difference_in_changes_between_members_as_percent_of_their_mean_size": 46.2}, "rev-vdW-DF2 against r²SCAN+rVV10": {"on_each_member's_sign": {"agree": 2, "disagree": 0}, "on_each_pair's_order": {"agree": 1, "disagree": 0}, "mean_difference": -0.07, "mean_absolute_difference_as_percent_of_the_mean_size": 15.7, "mean_absolute_difference_in_changes_between_members_as_percent_of_their_mean_size": 50.0}, "ωB97M-V against r²SCAN+rVV10": {"on_each_member's_sign": {"agree": 2, "disagree": 0}, "on_each_pair's_order": {"agree": 1, "disagree": 0}, "mean_difference": -0.12, "mean_absolute_difference_as_percent_of_the_mean_size": 14.5, "mean_absolute_difference_in_changes_between_members_as_percent_of_their_mean_size": 23.1}, "RPBE against r²SCAN+rVV10": {"on_each_member's_sign": {"agree": 2, "disagree": 0}, "on_each_pair's_order": {"agree": 1, "disagree": 0}, "mean_difference": -0.075, "mean_absolute_difference_as_percent_of_the_mean_size": 17.5, "mean_absolute_difference_in_changes_between_members_as_percent_of_their_mean_size": 55.8}}}]}